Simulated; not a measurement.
{"formula": "AgAs15", "space_group": "P-1", "property": "Bader charges", "method": {"name": "r²SCAN+rVV10, with Bader's analysis of the density", "program": "our DFT code", "known_error": "In our tests on over 100 crystals, our DFT code's and VASP's mean charges of an element differed by 0.01 e in the median, and by about 0.3 e at most, in perchlorates, where our DFT code's match a calculation with all the electrons."}, "notes": ["Sites are numbered by element in the order of the structure's list, and are given only where an element's atoms differ by 0.05 e or more.", "A Bader charge is not an oxidation state: in a salt it's usually smaller, and in an alloy it also counts how the atoms share the space.", "Our own script averages the atoms' charges, and gives any maximum of the density on a bond between two like atoms of a non-metal or metalloid to those atoms."], "caution": "The crystal's structure or ground state is in some doubt; see the notes after the results.", "structure": {"cell": {"a": 7.294, "b": 9.621, "c": 11.849, "alpha": 100.77, "beta": 100.16, "gamma": 103.02}, "sites": [["Ag", "2i", 0.1924, 0.2875, 0.0147], ["As", "2i", 0.0286, 0.8417, 0.8521], ["As", "2i", 0.0717, 0.4476, 0.7337], ["As", "2i", 0.1133, 0.6505, 0.1314], ["As", "2i", 0.1239, 0.235, 0.359], ["As", "2i", 0.1713, 0.8244, 0.5684], ["As", "2i", 0.1852, 0.0826, 0.6442], ["As", "2i", 0.1758, 0.5001, 0.4099], ["As", "2i", 0.255, 0.6874, 0.8602], ["As", "2i", 0.2657, 0.0859, 0.8553], ["As", "2i", 0.2637, 0.8866, 0.2731], ["As", "2i", 0.388, 0.5484, 0.1298], ["As", "2i", 0.4248, 0.7699, 0.7145], ["As", "2i", 0.4348, 0.997, 0.1397], ["As", "2i", 0.4741, 0.5656, 0.3386], ["As", "2i", 0.4869, 0.1705, 0.5864]], "relaxed_in": "r²SCAN+rVV10", "starting_structure": "a guess, made by putting other elements into another crystal's structure, and relaxing or resizing it with learned potentials"}, "values": {"mean_charges_e": {"Ag": 0.17, "As": -0.01}, "charges_of_unlike_sites_e": {"As1": -0.03, "As2": 0.0, "As3": -0.05, "As4": 0.02, "As5": 0.0, "As6": 0.01, "As7": -0.01, "As8": 0.01, "As9": 0.0, "As10": -0.01, "As11": -0.11, "As12": 0.01, "As13": -0.01, "As14": 0.0, "As15": -0.01}, "mean_basin_volumes_Å3": {"Ag": 23.7, "As": 24.2}}, "ground_state": {"method": "r²SCAN+rVV10", "program": "our DFT code", "energy_above_hull_meV_per_atom": 24, "magnetic_order": "none"}, "notes_on_the_results": {"notes": ["The remaining notes are on the crystal's structure and ground state.", "At its size, the gap in r²SCAN+rVV10 is typically 20 to 40% too narrow, by our tests, and can be under half the real one."]}, "run_times": {"this_property": ["Our DFT code, r²SCAN+rVV10 single point with Bader charges (32 atoms, 60 k-points): 77 s on 16 vCPUs (AMD EPYC)."]}}